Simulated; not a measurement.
{"formula": "KNa3RuO5", "space_group": "C2/m", "property": "Bader charges", "method": {"name": "r²SCAN, with Bader's analysis of the density", "program": "our DFT code", "known_error": "In our tests on over 100 crystals, our DFT code's and VASP's mean charges of an element differed by 0.01 e in the median, and by about 0.3 e at most, in perchlorates, where our DFT code's match a calculation with all the electrons."}, "notes": ["Sites are numbered by element in the order of the structure's list, and are given only where an element's atoms differ by 0.05 e or more.", "A Bader charge is not an oxidation state: in a salt it's usually smaller, and in an alloy it also counts how the atoms share the space.", "Our own script averages the atoms' charges, and gives any maximum of the density on a bond between two like atoms of a non-metal or metalloid to those atoms.", "The remaining notes are on the crystal's structure and ground state.", "r²SCAN can choose the wrong magnetic order, or give one to a crystal that really has none."], "caution": "The crystal's structure or ground state is in some doubt; see the notes after the results.", "structure": {"cell": {"a": 8.931, "b": 7.393, "c": 9.002, "beta": 104}, "sites": [["K", "4g", 0, 0.2492, 0], ["Na", "4i", 0.31, 0, 0.2248], ["Na", "8j", 0.0962, 0.2441, 0.3849], ["Ru", "4i", 0.1915, 0, 0.7587], ["O", "4i", 0.025, 0, 0.238], ["O", "4i", 0.2452, 0, 0.9631], ["O", "4i", 0.4074, 0, 0.7523], ["O", "8j", 0.1645, 0.215, 0.6556]], "relaxed_in": "r²SCAN", "starting_structure": "a guess, made by putting other elements into another crystal's structure, and relaxing or resizing it with learned potentials"}, "values": {"mean_charges_e": {"K": 0.84, "Na": 0.87, "Ru": 2.14, "O": -1.12}, "charges_of_unlike_sites_e": {"O1": -1.18, "O2": -1.0, "O3": -1.19, "O4": -1.11}, "mean_basin_volumes_Å3": {"K": 18.9, "Na": 8.6, "Ru": 11.3, "O": 17.5}}, "ground_state": {"method": "r²SCAN", "program": "our DFT code", "energy_above_hull_meV_per_atom": 0, "magnetic_order": "antiferromagnetic"}, "notes_on_the_results": {"notes": ["The remaining notes are on the crystal's structure and ground state.", "Without a U, the gap in r²SCAN of a compound with moments on an open d shell can be several times too narrow.", "The ground state leaves out spin–orbit coupling, which is strong on Ru, and can change or remove the moments, and with them the order and any gap."]}, "run_times": {"this_property": ["Our DFT code, r²SCAN single point with Bader charges (40 atoms, 72 k-points, spin-polarised): 55 s on 16 vCPUs (Intel Xeon)."]}}